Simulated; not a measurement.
{"material": "amorphous Si₈₅Al₁₀Mg₅ oxide", "family": "silicate, aluminate and oxynitride glasses", "design": {"Al": 10, "Mg": 5, "Sr": 0, "La": 0, "Y": 0, "Sc": 0, "Ta": 0, "Ti": 0, "nitrogen": 0}, "nominal_atomic_percent": {"Si": 29.31, "Al": 3.45, "Mg": 1.72, "O": 65.52}, "method": "One small cell of this glass, which a learned potential quenched from the melt. r²SCAN in the DFT code relaxed the atoms without spin, in a cell whose volume the potential had set, and HSE06 was run on the result. A gap lies between a cell's highest filled and lowest empty levels at Γ, so tail and defect states count. The formation energy is from the elements' crystals and O₂ and N₂ molecules, with no correction. The quench is many orders of magnitude faster than any real melt's, and the glass has no hydrogen or pores, so a deposited film may be denser or lighter. This composition may crystallise or unmix when it is really melted.", "check_against_measurements": "None of these values has been checked against measurements.", "atoms_in_the_cell": {"Al": 4, "Mg": 1, "O": 53, "Si": 23}, "shows_crystalline_order": false, "formation_energy_ev_per_atom": -2.902, "r2scan_gap_ev": 4.8, "hse06_gap_ev": 5.896, "relaxation": {"converged": true, "steps": 4, "energy_change_ev": -0.07, "largest_force_left_ev_per_angstrom": 0.052}, "structure_from_the_learned_potential": {"cubic_cell_side_angstrom": 10.59, "positions_angstrom": {"Al": [[3.821, 0.119, 3.217], [5.4, 0.35, 7.997], [6.64, 8.784, 6.8], [8.528, 5.455, 2.722]], "Mg": [[6.519, 9.983, 3.467]], "O": [[4.645, 4.012, 3.389], [1.094, 9.314, 6.294], [3.062, 7.055, 0.49], [2.122, 4.703, 3.56], [7.423, 3.775, 9.787], [6.995, 10.317, 1.676], [9.013, 5.632, 8.965], [10.034, 8.114, 2.172], [8.737, 5.503, 0.992], [0.815, 8.286, 10.586], [6.018, 8.569, 5.158], [5.14, 0.915, 4.163], [0.166, 0.35, 4.359], [5.957, 1.529, 9.089], [10.251, 7.765, 4.866], [6.201, 2.398, 6.006], [2.901, 8.301, 8.841], [9.553, 10.116, 0.704], [10.14, 7.611, 7.599], [5.12, 6.982, 9.606], [6.929, 0.009, 6.901], [1.089, 1.406, 0.484], [8.122, 1.42, 10.528], [4.708, 9.165, 3.038], [1.633, 6.728, 6.385], [7.043, 4.588, 2.863], [3.407, 2.751, 5.306], [7.611, 7.686, 7.677], [3.396, 1.104, 1.873], [3.446, 7.715, 4.807], [8.117, 7.012, 3.463], [5.329, 9.157, 8.074], [0.592, 3.091, 2.356], [1.705, 3.856, 10.529], [8.948, 7.976, 10.019], [8.559, 9.589, 3.987], [3.625, 5.185, 5.607], [3.289, 1.936, 9.846], [4.277, 0.865, 6.8], [2.66, 10.521, 4.449], [5.045, 5.385, 1.178], [0.897, 3.397, 5.253], [5.321, 6.563, 3.463], [2.272, 3.369, 7.8], [4.296, 6.997, 7.129], [8.158, 2.103, 7.85], [3.783, 4.74, 9.553], [1.497, 1.201, 6.48], [8.922, 1.212, 2.581], [8.5, 1.342, 5.225], [9.906, 4.892, 3.662], [2.811, 9.933, 0.157], [9.863, 3.444, 10.531]], "Si": [[4.793, 1.688, 5.536], [3.421, 4.227, 4.358], [8.754, 4.632, 10.25], [8.888, 7.215, 8.569], [4.399, 7.856, 8.466], [2.672, 0.947, 0.452], [1.385, 0.001, 5.375], [0.441, 7.838, 6.293], [9.267, 8.085, 3.62], [4.886, 7.954, 4.112], [2.39, 8.404, 10.389], [9.933, 8.572, 0.584], [0.595, 2.951, 0.73], [1.922, 2.725, 6.342], [3.184, 6.673, 6.006], [7.519, 1.521, 6.485], [4.216, 5.982, 10.542], [0.629, 4.016, 3.702], [8.314, 0.456, 1.203], [7.392, 2.21, 9.345], [9.222, 0.538, 4.004], [5.586, 5.161, 2.684], [2.793, 3.447, 9.394]]}}, "structure_relaxed_by_dft": {"cubic_cell_side_angstrom": 10.59, "positions_angstrom": {"Al": [[3.818, 0.115, 3.214], [5.4, 0.349, 7.99], [6.647, 8.783, 6.784], [8.532, 5.465, 2.735]], "Mg": [[6.534, 9.967, 3.434]], "O": [[4.664, 4.013, 3.397], [1.097, 9.316, 6.305], [3.068, 7.052, 0.499], [2.143, 4.699, 3.538], [7.414, 3.778, 9.796], [7.013, 10.28, 1.65], [8.999, 5.626, 8.961], [10.018, 8.104, 2.158], [8.729, 5.517, 1.0], [0.815, 8.273, 10.581], [6.016, 8.57, 5.142], [5.143, 0.907, 4.155], [0.172, 0.356, 4.365], [5.962, 1.527, 9.075], [10.245, 7.771, 4.859], [6.207, 2.379, 6.013], [2.904, 8.305, 8.86], [9.565, 10.117, 0.699], [10.147, 7.609, 7.604], [5.12, 6.969, 9.601], [6.916, 0.005, 6.885], [1.066, 1.415, 0.504], [8.123, 1.418, 10.525], [4.71, 9.161, 3.027], [1.619, 6.732, 6.369], [7.055, 4.583, 2.864], [3.422, 2.756, 5.301], [7.622, 7.694, 7.673], [3.372, 1.112, 1.887], [3.44, 7.721, 4.8], [8.114, 7.019, 3.466], [5.32, 9.152, 8.066], [0.582, 3.11, 2.36], [1.69, 3.861, 10.536], [8.947, 7.978, 10.014], [8.555, 9.593, 3.974], [3.621, 5.189, 5.615], [3.265, 1.93, 9.864], [4.267, 0.85, 6.79], [2.662, 10.516, 4.457], [5.059, 5.373, 1.172], [0.923, 3.409, 5.258], [5.32, 6.562, 3.459], [2.285, 3.364, 7.8], [4.28, 7.009, 7.123], [8.162, 2.108, 7.848], [3.782, 4.731, 9.558], [1.508, 1.209, 6.487], [8.918, 1.209, 2.579], [8.502, 1.329, 5.226], [9.931, 4.933, 3.681], [2.802, 9.929, 0.182], [9.844, 3.447, 10.548]], "Si": [[4.811, 1.672, 5.535], [3.439, 4.235, 4.357], [8.742, 4.641, 10.262], [8.893, 7.209, 8.573], [4.396, 7.854, 8.47], [2.637, 0.945, 0.474], [1.39, 0.01, 5.384], [0.429, 7.845, 6.283], [9.262, 8.088, 3.605], [4.876, 7.954, 4.102], [2.385, 8.395, 10.405], [9.932, 8.57, 0.578], [0.577, 2.959, 0.735], [1.936, 2.728, 6.344], [3.173, 6.685, 6.0], [7.527, 1.516, 6.49], [4.218, 5.978, 10.548], [0.643, 4.045, 3.699], [8.319, 0.44, 1.196], [7.397, 2.219, 9.345], [9.229, 0.535, 4.003], [5.606, 5.156, 2.685], [2.782, 3.445, 9.415]]}}, "run_times": ["a learned potential's quench at 7 K/ps in LAMMPS, 4 melts to a run, 4 runs (400 atoms): 4,120 to 5,383 s each on 4 vCPUs (AMD EPYC).", "a learned potential's quench of 6 small cells in LAMMPS (81 atoms): 218 s on 4 vCPUs (AMD EPYC).", "r²SCAN relaxation, 6 runs (78 to 81 atoms): 13 to 37 s each on 16 vCPUs (AMD EPYC, Intel Xeon).", "r²SCAN single point, 6 runs (78 to 81 atoms): 5 to 16 s each on 16 vCPUs (AMD EPYC, Intel Xeon).", "HSE06 single point, 6 runs (78 to 81 atoms): 12 to 25 s each on 16 vCPUs (AMD EPYC, Intel Xeon)."]}